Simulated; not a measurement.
{"material": "Fm-3m Cu(100) on Pm-3m CsPbF₃(100)", "family": "metals on semiconductors and insulators", "design": {"substrate": "CsPbF3", "film": "Cu", "fit": 1}, "method": "One abrupt interface between two stoichiometric slabs in vacuum, at 0 K, with the film strained to the substrate. Indices are on the axes of each space group's standard setting. Each crystal was relaxed beforehand in r²SCAN+rVV10 in VASP. The learned potential PET-MAD ranked its faces and endings, and with D3 chose the arrangement, and but for magnetic metals and some other magnets set the film's thinning and inner displacements and each slab's far face, which DFT holds as they are. r²SCAN+rVV10 in our DFT code (PAW, 480 eV, dipole correction) relaxed up to 6 Å on each side of the interface, and the same atoms of each slab alone, for up to three pairs of endings. The values are those of the pair with the highest work of separation less the cost of its two cuts, which is the potential's less what the bare slabs gain in DFT. Band edges are those of the unstrained bulk crystals in HSE06, plus any spin–orbit shift, lined up by the atoms' potentials in each slab's middle, and followed to the interface along any field there. The spin–orbit shifts of CsPbF₃ are HSE06's own, on that build. They're how far the whole zone's edges move, against the mean potential, when the coupling is turned on.", "check_against_measurements": {"summary": "The barriers were compared with published measurements on 249 pairs, whatever face was measured and with a pair's two barriers related by its measured gap, and were 0.45 eV off for electrons and 0.53 for holes (root mean square), with the largest misses on wide gaps. Their differences between two substrates under one metal beat predicting none, though for electrons only narrowly without the gaps of over 5 eV, but those between two metals on one substrate didn't: they were 0.44 eV off against 0.38, though 70% of those measured at 0.2 eV or more had the right sign. The works were compared with those of 62 pairs, mostly from liquid drops on ceramics or glass and then raised by 28% (the median by which the solid metals' calculated surface energies exceed their liquids' measured surface tensions), and were 0.76 J/m² too high on average, most of all on nitrides, SiC and diamond, and their differences were worse than predicting none (1.04 against 0.54 J/m²). The dipole is unchecked. Where two metals' barriers were calculated to differ by 0.65 eV or more, the measured difference was typically a third of that, so a ranking of metals is the calculation's, and may not hold in real contacts. The 25 electron barriers that were calculated at 0.6 eV or less, with 1.5 eV or more for holes, were 0.5 eV too low on average. About a fifth of the library was added after this comparison: most of its magnets, ordered alloys and semimetals, every crystal of over 24 atoms, and those with Pr, Nd or a noble gas. Eleven electron barriers with those metals, seven of them Cr's, were then 0.77 eV off, or 0.43 without Cr on BN, which was 2.2 eV too low. Three more were stopped unfinished.", "properties": {"electron barrier": {"bar": "missed, with an error in a change of substrate of 0.63 eV, against a bar of 0.40 and 1.31 for predicting no change", "least_change_taken_as_resolved": "0.65 eV"}, "hole barrier": {"bar": "missed, with an error in a change of substrate of 0.80 eV, against a bar of 0.40 and 1.71 for predicting no change", "least_change_taken_as_resolved": "0.8 eV"}}, "failed": {"a barrier's change between two metals on one substrate": "an error of 0.44 eV, against a bar of 0.40 and 0.38 for predicting no change", "work of separation": "an error in a change of 1.04 J/m², against a bar of 0.45 and 0.54 for predicting no change"}}, "known_limit": "Against measurements of liquid metals on crystals with a gap, this method's works of separation did worse than predicting no change. They are those of ideal, clean faces, and can be many times the measured ones, above all on diamond, SiC and nitrides.", "warnings": ["Nothing tests how far the two crystals would react in time, or whether this interface could be grown. Other faces, endings or oxygen contents can give very different values."], "caution": "Some of these results are doubtful; see the notes after them.", "substrate": {"formula": "CsPbF3", "space_group": "Pm-3m", "lattice_lengths_A": [4.801, 4.801, 4.801], "face": "(100)", "cells_in_the_ending": 1, "outer_planes_before_relaxing": "PbF₂, CsF at 2.4 Å", "on_the_relaxed_bare_face": "each element's outermost atom lies at a depth of 0.0 Å for Pb, 0.4 Å for F and 2.3 Å for Cs", "hse06_gap_eV": 2.59, "r2scan_rvv10_gap_without_spin_orbit_coupling_eV": 3.04, "spin_orbit_coupling_included": true, "bare_ionisation_energy_eV": 4.75, "bare_electron_affinity_eV": 2.16}, "film": {"formula": "Cu", "space_group": "Fm-3m", "lattice_lengths_A": [3.569, 3.569, 3.569], "face": "(100)", "cells_in_the_ending": 1, "outer_planes_before_relaxing": "Cu, Cu at 1.8 Å", "note": "The lattice lengths are the unstrained crystal's, and the bare levels the strained film's.", "bare_work_function_eV": 4.74}, "fit": "4 cells of Cu(100) on 1 of CsPbF₃(100), with [01-1] along [010], in 23.1 Å² and 48 atoms; the film is strained by −4.9% and −4.9% in the plane and +5.7% along its normal", "values": {"electron_barrier_eV": 1.64, "hole_barrier_eV": 0.95, "work_of_separation_J_per_m2": 0.53, "shortest_distance_across_A": 2.67, "interface_dipole_eV": 0.94}, "standard_errors": {}, "definitions": {"electron_barrier_eV": "The substrate's conduction edge less the Fermi level.", "hole_barrier_eV": "The Fermi level less the substrate's valence edge.", "work_of_separation_J_per_m2": "The energy to part the interface into two relaxed slabs, with the film still strained.", "shortest_distance_across_A": "The shortest distance between an atom of the substrate and one of the film.", "interface_dipole_eV": "How far joining raises the film's levels against the substrate's, from where a common vacuum level puts them."}, "search": ["the learned potential PET-MAD, with D3's dispersion, relaxed 32 placings of 2 pairs of endings, and has a work of separation of 0.61 J/m² for this one", "CsPbF₃ ends, before relaxing and in one cell of its face, in PbF₂, CsF at 2.4 Å"], "other_endings": ["in the same DFT with CsPbF₃ ending in CsF, PbF₂ at 2.4 Å, which ranks 0.06 J/m² behind: electron barrier 0.91 eV, hole barrier 1.68 eV, dipole +2.56 eV and work of separation 0.46 J/m², with a bare ionisation energy of 3.86 eV for CsPbF₃ and Cu–F nearest across (its joined cell's furthest atom, of F, moved 0.68 Å)"], "bonding": "shortest distance across 2.67 Å (Cu–Pb, the film's atom first); contacts within 1.17 times their covalent radii and 0.7 Å of both atoms' shortest: Cu–Pb 4.3 per nm² at 2.67 Å", "structure": {"cell_A": [[4.801, 0.0, 0.0], [0.0, 4.801, 0.0], [0.0, 0.0, 44.8]], "symbols": "Cs F Pb F F Cs F Pb F F Cs F Pb F F Cs F Pb F F Cu Cu Cu Cu Cu Cu Cu Cu Cu Cu Cu Cu Cu Cu Cu Cu Cu Cu Cu Cu Cu Cu Cu Cu Cu Cu Cu Cu", "substrate_atoms": 20, "positions_from_the_learned_potential_A": [[0.02, 0.0, 7.32], [2.38, 2.4, 7.16], [2.43, 2.42, 9.46], [0.06, 2.37, 9.35], [2.35, 0.02, 9.35], [0.0, 0.0, 12.0], [2.4, 2.4, 12.0], [2.4, 2.4, 14.4], [0.0, 2.4, 14.4], [2.4, 0.0, 14.4], [0.0, 0.0, 16.8], [2.4, 2.4, 16.8], [2.4, 2.4, 19.2], [0.0, 2.4, 19.2], [2.4, 0.0, 19.2], [0.02, 4.8, 21.62], [2.42, 2.38, 21.65], [2.41, 2.39, 23.92], [0.03, 2.4, 23.59], [2.41, 4.78, 23.6], [0.01, 4.8, 37.64], [1.21, 3.6, 35.81], [0.01, 4.8, 33.93], [1.21, 3.6, 32.07], [0.01, 4.8, 30.2], [1.2, 3.6, 28.32], [4.74, 0.13, 26.48], [2.41, 4.8, 37.64], [3.61, 3.6, 35.81], [2.41, 4.8, 33.93], [3.61, 3.6, 32.07], [2.41, 4.8, 30.2], [3.61, 3.6, 28.32], [2.34, 4.68, 26.42], [0.01, 2.4, 37.64], [1.21, 1.2, 35.81], [0.01, 2.4, 33.93], [1.21, 1.2, 32.07], [0.01, 2.4, 30.2], [1.2, 1.19, 28.33], [0.07, 2.53, 26.42], [2.41, 2.4, 37.64], [3.61, 1.2, 35.81], [2.41, 2.4, 33.93], [3.61, 1.2, 32.07], [2.4, 2.4, 30.2], [3.61, 1.19, 28.36], [2.47, 2.28, 26.56]], "relaxed_positions_A": [[0.02, 0.0, 7.32], [2.38, 2.4, 7.16], [2.43, 2.42, 9.46], [0.06, 2.37, 9.35], [2.35, 0.02, 9.35], [0.0, 0.0, 12.0], [2.4, 2.4, 12.0], [2.4, 2.4, 14.4], [0.0, 2.4, 14.4], [2.4, 0.0, 14.4], [0.0, 0.0, 16.8], [2.4, 2.4, 16.8], [2.4, 2.4, 19.2], [0.0, 2.4, 19.2], [2.4, 0.0, 19.2], [0.01, 4.79, 21.58], [2.42, 2.38, 21.65], [2.42, 2.39, 23.88], [0.03, 2.39, 23.51], [2.41, 4.78, 23.51], [0.0, 4.8, 37.69], [1.2, 3.6, 35.86], [0.0, 4.8, 33.98], [1.2, 3.6, 32.12], [0.01, 4.8, 30.23], [1.2, 3.6, 28.34], [4.76, 0.03, 26.5], [2.41, 4.8, 37.69], [3.6, 3.6, 35.86], [2.41, 4.8, 33.98], [3.6, 3.6, 32.12], [2.41, 4.81, 30.23], [3.61, 3.61, 28.34], [2.36, 4.78, 26.46], [0.0, 2.4, 37.69], [1.2, 1.2, 35.86], [0.0, 2.4, 33.98], [1.2, 1.2, 32.12], [0.0, 2.4, 30.23], [1.2, 1.2, 28.34], [0.05, 2.44, 26.46], [2.41, 2.4, 37.69], [3.6, 1.2, 35.86], [2.41, 2.4, 33.98], [3.6, 1.2, 32.12], [2.4, 2.41, 30.23], [3.61, 1.2, 28.35], [2.45, 2.38, 26.55]], "largest_force_eV_per_A": 0.035}, "notes_on_the_results": {"warnings": ["The slab of CsPbF₃ carries a field, by which its levels are put 0.13 eV higher at the interface than in its middle. The values are less sure for that.", "The comparison with measurements had no search of the whole zone, and took every spin–orbit shift from r²SCAN, so it doesn't test how the edges of CsPbF₃ are found here."]}, "run_times": ["structure search with the learned potential PET-MAD and D3 (48 atoms): 131 s on 16 vCPUs (AMD EPYC).", "r²SCAN+rVV10 potentials and edges of a bulk crystal in our DFT code (5 atoms): 5 s on 16 vCPUs (AMD EPYC).", "HSE06 band edges of a bulk crystal in our DFT code (5 atoms): 5 s on 16 vCPUs (AMD EPYC).", "r²SCAN+rVV10 relaxation of a slab in our DFT code, 5 runs (20 to 48 atoms): 11 to 249 s each on 16 vCPUs (AMD EPYC, Intel Xeon).", "r²SCAN+rVV10 single point of a slab in our DFT code, 5 runs (20 to 48 atoms): 16 to 166 s each on 16 vCPUs (AMD EPYC, Intel Xeon).", "HSE06 band edges of CsPbF₃, at listed points and over the zone, in our DFT code (5 atoms): 9 s on 16 vCPUs (AMD EPYC).", "HSE06 band edges of CsPbF₃ over the zone, without and with spin–orbit coupling, each started from r²SCAN, in our DFT code (5 atoms): 24 s on 16 vCPUs (Intel Xeon)."]}